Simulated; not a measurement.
{"formula": "Zr2Ti3Ga4", "space_group": "P2_1/c", "property": "Bader charges", "method": {"name": "r²SCAN, with Bader's analysis of the density", "program": "our DFT code", "known_error": "In our tests on over 100 crystals, our DFT code's and VASP's mean charges of an element differed by 0.01 e in the median, and by about 0.3 e at most, in perchlorates, where our DFT code's match a calculation with all the electrons."}, "notes": ["Sites are numbered by element in the order of the structure's list, and are given only where an element's atoms differ by 0.05 e or more.", "A Bader charge is not an oxidation state: in a salt it's usually smaller, and in an alloy it also counts how the atoms share the space.", "Our own script averages the atoms' charges, and gives any maximum of the density on a bond between two like atoms of a non-metal or metalloid to those atoms.", "Electrons between the atoms, as in an electride, count as an atom's unless the density has a maximum there.", "The remaining notes are on the crystal's structure and ground state.", "r²SCAN can give a metal moments that are too large, or that the real one lacks, and can choose the wrong order."], "caution": "The crystal's structure or ground state is in some doubt; see the notes after the results.", "values": {"mean_charges_e": {"Zr": 1.36, "Ti": 1.16, "Ga": -1.55}, "charges_of_unlike_sites_e": {"Ti1": 1.12, "Ti2": 1.18}, "mean_basin_volumes_Å3": {"Zr": 16.3, "Ti": 12.0, "Ga": 22.5}}, "structure": {"cell": {"a": 7.031, "b": 7.018, "c": 6.822, "beta": 109.64}, "sites": [["Zr", "4e", 0.309, 0.168, 0.4325], ["Ti", "2a", 0, 0, 0], ["Ti", "4e", 0.2482, 0.6817, 0.2549], ["Ga", "4e", 0.012, 0.1274, 0.6327], ["Ga", "4e", 0.424, 0.5369, 0.6443]], "relaxed_in": "r²SCAN", "starting_structure": "a guess, made by putting other elements into another crystal's structure, and relaxing or resizing it with learned potentials"}, "ground_state": {"method": "r²SCAN", "program": "our DFT code", "energy_above_hull_meV_per_atom": 0, "magnetic_order": "antiferromagnetic", "kind_of_order_is_decided_in_this_method": false}, "notes_on_the_results": {"notes": ["The remaining notes are on the crystal's structure and ground state.", "The magnetic order is undecided, since the lowest states are too close to rank with confidence."]}, "run_times": {"this_property": ["Our DFT code, r²SCAN single point with Bader charges (36 atoms, 160 k-points, spin-polarised): 6.8 min on 16 vCPUs (Intel Xeon)."]}}